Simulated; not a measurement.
{"material": "P6/mmm YCu₅(0001) on Fm-3m PbS(111)", "family": "metals on semiconductors and insulators", "design": {"substrate": "PbS", "film": "YCu5", "fit": 1}, "method": "One abrupt interface between two stoichiometric slabs in vacuum, at 0 K, with the film strained to the substrate. Indices are on the axes of each space group's standard setting. Each crystal was relaxed beforehand in r²SCAN+rVV10 in VASP. The learned potential PET-MAD ranked its faces and endings, and with D3 chose the arrangement, and but for magnetic metals and some other magnets set the film's thinning and inner displacements and each slab's far face, which DFT holds as they are. r²SCAN+rVV10 in our DFT code (PAW, 480 eV, dipole correction) relaxed up to 6 Å on each side of the interface, and the same atoms of each slab alone, for up to three pairs of endings. The values are those of the pair with the highest work of separation less the cost of its two cuts, which is the potential's less what the bare slabs gain in DFT. Band edges are those of the unstrained bulk crystals in HSE06, plus any spin–orbit shift, lined up by the atoms' potentials in each slab's middle, and followed to the interface along any field there. The spin–orbit shifts of PbS are HSE06's own, on that build. They're how far the whole zone's edges move, against the mean potential, when the coupling is turned on.", "check_against_measurements": {"summary": "The barriers were compared with published measurements on 249 pairs, whatever face was measured and with a pair's two barriers related by its measured gap, and were 0.45 eV off for electrons and 0.53 for holes (root mean square), with the largest misses on wide gaps. Their differences between two substrates under one metal beat predicting none, though for electrons only narrowly without the gaps of over 5 eV, but those between two metals on one substrate didn't: they were 0.44 eV off against 0.38, though 70% of those measured at 0.2 eV or more had the right sign. The works were compared with those of 62 pairs, mostly from liquid drops on ceramics or glass and then raised by 28% (the median by which the solid metals' calculated surface energies exceed their liquids' measured surface tensions), and were 0.76 J/m² too high on average, most of all on nitrides, SiC and diamond, and their differences were worse than predicting none (1.04 against 0.54 J/m²). The dipole is unchecked. Where two metals' barriers were calculated to differ by 0.65 eV or more, the measured difference was typically a third of that, so a ranking of metals is the calculation's, and may not hold in real contacts. The 25 electron barriers that were calculated at 0.6 eV or less, with 1.5 eV or more for holes, were 0.5 eV too low on average. About a fifth of the library was added after this comparison: most of its magnets, ordered alloys and semimetals, every crystal of over 24 atoms, and those with Pr, Nd or a noble gas. Eleven electron barriers with those metals, seven of them Cr's, were then 0.77 eV off, or 0.43 without Cr on BN, which was 2.2 eV too low. Three more were stopped unfinished.", "properties": {"electron barrier": {"bar": "missed, with an error in a change of substrate of 0.63 eV, against a bar of 0.40 and 1.31 for predicting no change", "least_change_taken_as_resolved": "0.65 eV"}, "hole barrier": {"bar": "missed, with an error in a change of substrate of 0.80 eV, against a bar of 0.40 and 1.71 for predicting no change", "least_change_taken_as_resolved": "0.8 eV"}}, "failed": {"a barrier's change between two metals on one substrate": "an error of 0.44 eV, against a bar of 0.40 and 0.38 for predicting no change", "work of separation": "an error in a change of 1.04 J/m², against a bar of 0.45 and 0.54 for predicting no change"}}, "known_limit": "Against measurements of liquid metals on crystals with a gap, this method's works of separation did worse than predicting no change. They are those of ideal, clean faces, and can be many times the measured ones, above all on diamond, SiC and nitrides. Our DFT code often warns that a k-mesh, which is shifted off Γ, lacks the crystal's symmetry. For 107 bulk crystals with that warning, the HSE06 gaps were within 0.1 eV of VASP's. Its effect on the slabs is untested.", "warnings": ["Nothing tests how far the two crystals would react in time, or whether this interface could be grown. Other faces, endings or oxygen contents can give very different values."], "caution": "Some of these results are doubtful; see the notes after them.", "substrate": {"formula": "PbS", "space_group": "Fm-3m", "lattice_lengths_A": [5.944, 5.944, 5.944], "face": "(111)", "cells_in_the_ending": 2, "outer_planes_before_relaxing": "Pb, S₂ at 1.7 Å", "on_the_relaxed_bare_face": "each element's outermost atom lies at a depth of 0.0 Å for Pb and 1.3 Å for S", "hse06_gap_eV": 0.3, "r2scan_rvv10_gap_without_spin_orbit_coupling_eV": 0.59, "spin_orbit_coupling_included": true, "bare_ionisation_energy_eV": 4.02, "bare_electron_affinity_eV": 3.71}, "film": {"formula": "YCu5", "space_group": "P6/mmm", "lattice_lengths_A": [4.995, 4.995, 4.01], "face": "(0001)", "cells_in_the_ending": 1, "outer_planes_before_relaxing": "YCu₂, Cu₃ at 2.0 Å", "on_the_relaxed_bare_face": "each element's outermost atom lies at a depth of 0.0 Å for Cu and 0.2 Å for Y", "note": "The lattice lengths are the unstrained crystal's, and the bare levels the strained film's.", "bare_work_function_eV": 4.26}, "fit": "3 cells of YCu₅(0001) on 4 of PbS(111), with [01-10] along [01-1], in 61.2 Å² and 110 atoms; the film is strained by −2.8% and −2.8% in the plane and +2.4% along its normal", "values": {"electron_barrier_eV": null, "hole_barrier_eV": null, "work_of_separation_J_per_m2": 1.59, "shortest_distance_across_A": 2.22, "interface_dipole_eV": null}, "standard_errors": {"electron_barrier_eV": null, "hole_barrier_eV": null, "interface_dipole_eV": null}, "definitions": {"electron_barrier_eV": "The substrate's conduction edge less the Fermi level.", "hole_barrier_eV": "The Fermi level less the substrate's valence edge.", "work_of_separation_J_per_m2": "The energy to part the interface into two relaxed slabs, with the film still strained.", "shortest_distance_across_A": "The shortest distance between an atom of the substrate and one of the film.", "interface_dipole_eV": "How far joining raises the film's levels against the substrate's, from where a common vacuum level puts them.", "standard_errors": "Rough allowances for tied endings, a field in a slab, charge in r²SCAN's bands or a semimetal's gap on the k-mesh. They aren't statistical, and leave out the method's own error."}, "search": ["the learned potential PET-MAD, with D3's dispersion, relaxed 32 placings of 2 pairs of endings, and has a work of separation of 1.66 J/m² for this one", "PbS(111) is made neutral by a partly filled outer plane, and ends, before relaxing and in 2 cells of its face, in Pb, S₂ at 1.7 Å", "YCu₅ ends, before relaxing and in one cell of its face, in YCu₂, Cu₃ at 2.0 Å"], "other_endings": null, "bonding": "shortest distance across 2.22 Å (Cu–S, the film's atom first); contacts within 1.17 times their covalent radii and 0.7 Å of both atoms' shortest: Cu–S 3.3 per nm² at 2.22–2.41 Å, Cu–Pb 4.9 per nm² at 2.67–2.79 Å, Y–S 8.2 per nm² at 2.72–2.79 Å, Y–Pb 1.6 per nm² at 3.14 Å", "structure": {"cell_A": [[4.203, 7.28, 0.0], [-8.407, 0.0, 0.0], [0.0, 0.0, 50.4]], "symbols": "Pb S S Pb Pb S S Pb Pb S S Pb Pb S S Pb Pb S S Pb Pb S S Pb Pb S S Pb Pb S S Pb Pb S S Pb Pb S S Pb Pb S S Pb Pb S S Pb Pb S S Pb Pb S S Pb Cu Cu Cu Y Cu Cu Cu Cu Cu Y Cu Cu Cu Cu Cu Y Cu Cu Cu Cu Cu Y Cu Cu Cu Cu Cu Y Cu Cu Cu Cu Cu Y Cu Cu Cu Cu Cu Y Cu Cu Cu Cu Cu Y Cu Cu Cu Cu Cu Y Cu Cu", "substrate_atoms": 56, "positions_from_the_learned_potential_A": [[-2.1, 6.24, 7.33], [-4.2, 5.03, 8.64], [-2.11, 1.09, 8.85], [-4.21, 0.05, 10.48], [-2.1, 3.64, 10.49], [-2.1, 5.99, 12.25], [-4.2, 2.51, 12.16], [-2.1, 1.21, 13.93], [-4.2, 4.85, 13.93], [-4.2, 0.0, 15.65], [-2.1, 3.64, 15.65], [-4.2, 2.43, 17.37], [-2.1, 6.07, 17.37], [-2.1, 1.21, 19.08], [-4.2, 4.85, 19.08], [-2.1, 3.64, 20.8], [0.0, 0.0, 20.8], [-4.2, 2.43, 22.51], [-2.1, 6.07, 22.51], [-4.2, 4.85, 24.23], [-2.1, 1.21, 24.23], [-2.11, 3.71, 26.34], [-0.0, 0.11, 25.85], [-2.19, 6.0, 28.15], [-4.12, 2.29, 27.83], [-3.34, 4.31, 30.1], [-2.26, 0.84, 29.23], [-1.16, 2.79, 30.84], [2.11, 6.24, 7.33], [0.0, 5.03, 8.64], [-6.31, 1.09, 8.85], [-0.0, 0.05, 10.48], [-6.3, 3.64, 10.49], [2.1, 5.99, 12.25], [0.0, 2.51, 12.16], [-6.3, 1.21, 13.93], [0.0, 4.85, 13.93], [0.0, 0.0, 15.65], [2.1, 3.64, 15.65], [-0.0, 2.43, 17.37], [2.1, 6.07, 17.37], [-6.3, 1.21, 19.08], [0.0, 4.85, 19.08], [2.1, 3.64, 20.8], [-4.2, 0.0, 20.8], [-0.0, 2.43, 22.51], [2.1, 6.07, 22.51], [-0.0, 4.85, 24.23], [-6.3, 1.21, 24.23], [2.02, 3.55, 25.86], [0.1, 7.25, 26.01], [2.14, 6.0, 27.49], [0.08, 2.39, 27.6], [0.11, 5.15, 29.18], [-5.92, 0.63, 31.19], [-6.16, 3.54, 30.41], [2.85, 5.44, 43.07], [-1.34, 5.44, 43.07], [-3.45, 6.64, 43.07], [0.76, 1.8, 41.17], [-2.04, 6.65, 41.07], [3.56, 6.65, 41.07], [2.86, 5.44, 39.05], [-1.34, 5.44, 39.05], [-3.45, 6.65, 39.05], [0.75, 1.8, 36.99], [-2.06, 6.65, 37.03], [3.58, 6.64, 37.02], [2.88, 5.42, 35.0], [-1.36, 5.43, 35.02], [-3.44, 6.64, 34.88], [0.8, 1.7, 33.08], [-1.66, 6.58, 33.0], [3.12, 6.68, 32.98], [-1.35, 3.01, 43.07], [-5.55, 3.01, 43.07], [0.76, 4.22, 43.07], [0.76, 6.65, 41.17], [2.16, 4.23, 41.07], [-0.64, 4.23, 41.07], [-1.35, 3.01, 39.05], [-5.55, 3.01, 39.05], [0.76, 4.22, 39.05], [0.76, 6.65, 37.02], [2.18, 4.21, 37.02], [-0.65, 4.23, 37.03], [-1.35, 3.02, 34.93], [-5.54, 3.02, 34.86], [0.77, 4.21, 35.03], [0.76, 6.76, 31.28], [2.02, 4.43, 32.9], [-0.48, 4.44, 33.0], [-5.55, 0.59, 43.07], [-1.34, 0.59, 43.07], [-3.45, 1.79, 43.07], [-3.44, 4.23, 41.17], [-2.04, 1.8, 41.07], [-4.85, 1.8, 41.07], [-5.55, 0.58, 39.05], [-1.34, 0.58, 39.05], [-3.45, 1.8, 39.05], [-3.44, 4.23, 36.95], [-2.07, 1.81, 37.02], [-4.86, 1.82, 37.03], [-5.57, 0.61, 35.03], [-1.33, 0.6, 35.05], [-3.47, 1.81, 34.99], [-3.47, 4.35, 32.82], [-2.19, 1.63, 33.0], [-4.69, 1.69, 32.89]], "relaxed_positions_A": [[-2.1, 6.24, 7.33], [-4.2, 5.03, 8.64], [-2.11, 1.09, 8.85], [-4.21, 0.05, 10.48], [-2.1, 3.64, 10.49], [-2.1, 5.99, 12.25], [-4.2, 2.51, 12.16], [-2.1, 1.21, 13.93], [-4.2, 4.85, 13.93], [-4.2, 0.0, 15.65], [-2.1, 3.64, 15.65], [-4.2, 2.43, 17.37], [-2.1, 6.07, 17.37], [-2.1, 1.21, 19.08], [-4.2, 4.85, 19.08], [-2.1, 3.64, 20.8], [0.0, 0.0, 20.8], [-4.2, 2.43, 22.51], [-2.1, 6.07, 22.51], [-4.2, 4.85, 24.23], [-2.1, 1.21, 24.23], [-2.1, 3.77, 26.28], [0.0, 0.09, 25.81], [-2.14, 6.06, 28.06], [-4.12, 2.35, 27.81], [-3.31, 4.3, 30.02], [-2.27, 0.85, 29.19], [-1.16, 2.82, 30.84], [2.11, 6.24, 7.33], [0.0, 5.03, 8.64], [-6.31, 1.09, 8.85], [-0.0, 0.05, 10.48], [-6.3, 3.64, 10.49], [2.1, 5.99, 12.25], [0.0, 2.51, 12.16], [-6.3, 1.21, 13.93], [0.0, 4.85, 13.93], [0.0, 0.0, 15.65], [2.1, 3.64, 15.65], [0.0, 2.43, 17.37], [2.1, 6.07, 17.37], [-6.3, 1.21, 19.08], [0.0, 4.85, 19.08], [2.1, 3.64, 20.8], [-4.2, 0.0, 20.8], [0.0, 2.43, 22.51], [2.1, 6.07, 22.51], [0.0, 4.85, 24.23], [-6.3, 1.21, 24.23], [2.03, 3.56, 25.83], [0.1, 7.23, 25.99], [2.18, 5.99, 27.5], [0.09, 2.43, 27.57], [0.12, 5.12, 29.12], [-5.93, 0.53, 31.13], [-6.14, 3.42, 30.41], [2.84, 5.46, 43.08], [-1.36, 5.46, 43.09], [-3.46, 6.67, 43.08], [0.74, 1.82, 41.19], [-2.06, 6.67, 41.09], [3.54, 6.68, 41.08], [2.84, 5.46, 39.07], [-1.36, 5.46, 39.07], [-3.47, 6.67, 39.06], [0.74, 1.82, 36.97], [-2.08, 6.68, 37.03], [3.57, 6.66, 37.02], [2.87, 5.41, 35.0], [-1.38, 5.44, 35.03], [-3.46, 6.64, 34.84], [0.78, 1.69, 33.03], [-1.69, 6.56, 32.98], [3.1, 6.68, 33.01], [-1.37, 3.03, 43.08], [-5.57, 3.03, 43.09], [0.74, 4.24, 43.08], [0.74, 6.67, 41.19], [2.14, 4.25, 41.09], [-0.66, 4.25, 41.08], [-1.36, 3.03, 39.07], [-5.57, 3.03, 39.07], [0.74, 4.25, 39.06], [0.76, 6.66, 36.99], [2.17, 4.22, 37.02], [-0.66, 4.24, 37.02], [-1.36, 3.03, 34.92], [-5.56, 3.02, 34.85], [0.76, 4.2, 35.02], [0.78, 6.75, 31.23], [2.02, 4.41, 32.88], [-0.49, 4.43, 33.01], [-5.57, 0.61, 43.08], [-1.36, 0.61, 43.09], [-3.46, 1.81, 43.08], [-3.46, 4.25, 41.19], [-2.06, 1.82, 41.09], [-4.86, 1.82, 41.08], [-5.57, 0.61, 39.07], [-1.36, 0.6, 39.07], [-3.47, 1.82, 39.06], [-3.46, 4.24, 36.98], [-2.08, 1.83, 37.02], [-4.86, 1.83, 37.01], [-5.58, 0.61, 35.0], [-1.33, 0.62, 35.06], [-3.49, 1.84, 34.97], [-3.51, 4.36, 32.76], [-2.2, 1.61, 33.0], [-4.72, 1.72, 32.84]], "largest_force_eV_per_A": 0.02}, "notes_on_the_results": {"warnings": ["PbS's bare levels, and so the dipole, are those of its partly filled plane, and may be far from a real surface's. So may the line-up, where the crystals hardly bond.", "Spin–orbit coupling may close or invert PbS's gap, so its edges may be out by a few tenths of an eV.", "The Fermi level has reached r²SCAN's own conduction band, whose carriers hold it back, so the barriers are less sure. The edges are read just behind the relaxed atoms.", "The joined cell has rearranged, moving an atom of S in PbS by 1.9 Å and an atom of Y in YCu₅ by 1.7 Å, and another search could end elsewhere.", "The crystals have begun to react or mix, and the values include that. These atoms have lost at least half of their shortest bonds to their own crystal, and are bonded to the other: 1 S of PbS (from Pb to Cu) and 1 Y of YCu₅ (from Cu to S).", "The comparison with measurements had no search of the whole zone, and took every spin–orbit shift from r²SCAN, so it doesn't test how the edges of PbS are found here."], "why_null": "Values of electron_barrier_eV, hole_barrier_eV, interface_dipole_eV and other_endings that aren't known to be sound are left out."}, "run_times": ["structure search with the learned potential PET-MAD and D3 (110 atoms): 232 s on 16 vCPUs (Intel Xeon).", "r²SCAN+rVV10 potentials and edges of a bulk crystal in our DFT code (2 atoms): 5 s on 16 vCPUs (AMD EPYC).", "HSE06 band edges of a bulk crystal in our DFT code (2 atoms): 8 s on 16 vCPUs (AMD EPYC).", "r²SCAN+rVV10 relaxation of a slab in our DFT code, 5 runs (54 to 110 atoms): 35 to 191 s each on 16 vCPUs (AMD EPYC, Intel Xeon).", "r²SCAN+rVV10 single point of a slab in our DFT code, 2 runs (110 atoms): 205 to 253 s each on 60 vCPUs (AMD EPYC).", "r²SCAN+rVV10 single point of a slab in our DFT code, 3 runs (54 to 56 atoms): 105 to 126 s each on 16 vCPUs (AMD EPYC).", "HSE06 band edges of PbS, at listed points and over the zone, in our DFT code (2 atoms): 9 s on 16 vCPUs (AMD EPYC).", "HSE06 band edges of PbS over the zone, without and with spin–orbit coupling, each started from r²SCAN, in our DFT code (2 atoms): 54 s on 16 vCPUs (Intel Xeon)."]}